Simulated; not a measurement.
{"property": "local vibrational modes of a defect", "host": "silicon", "formula": "Si", "defect": "Sb on a site of Si paired with an interstitial H", "symbol": "Sb_Si–H_i", "charge": "0", "space_group_of_the_host": "Fd-3m", "series": ["Local modes of an interstitial H paired with another defect, in silicon", "Local modes of Sb_Si–H_i in silicon, by charge", "Local modes of Sb_Si–H_i(0) across hosts"], "method": "Every value is calculated by DFT, and not measured, in the plane-wave PAW program VASP 6.6.1, and is in the meta-GGA r²SCAN unless it's under another method's name. The cell has 216 sites, on the lattice of r²SCAN in our DFT code, with one mean-value k-point, a cutoff of 500 eV and the PAW files H_GW, Sb_GW and Si. Each run began with a rough one in PBEsol. The form and spin that it starts from were the lowest at this charge in HSE06, in a search of many sites, shapes and spins in our DFT code, on an earlier build, in which this charge is stable for some Fermi levels. That leaves out states whose carrier spreads into the host's bands. Such a search misses a lower form in about 4% of cases. r²SCAN relaxed that start, and moved the light atom (H#1) by ±0.02 Å along three axes. The other force constants began as the perfect supercell's in r²SCAN, with guessed springs for new bonds. Those that a local mode needs were then calculated, by further moves along it, until at least 95% of it lay along calculated moves. That analysis is by our own code. To compare methods, r²SCAN, the screened hybrid HSE06 and the GGAs PBEsol and RPBE were each set to relax the defect in a cell of 64 sites with one k-point, and to move it there along the highest of those modes, up to three (only the highest of a degenerate set), allowing for a small change in their shape. All keep that one lattice. Each method's own would change its values. A stretch's anharmonic levels solve Schrödinger's equation on r²SCAN's curve along that mode alone. That leaves out its coupling to bends, rotation and the neighbours' own motion, which matters most for H between two atoms or in a strong hydrogen bond. There is no dispersion term, spin–orbit coupling, temperature or zero-point expansion of the lattice.", "lab_check": "For modes of H, r²SCAN passed a check against 43 measured lines, mostly stretches, in Si, Ge, III–V and II–VI compounds and oxides. Taking the anharmonic fundamental where one is given, it was 3.3% off on average and 12% at worst, and its changes between defects in one host were 15% off, with the right sign in all 61 that were over 3%. Ten of those stretches have only a harmonic value, which was 5% too high on average. With the same anharmonic shifts, HSE06 was about 4% off (mostly too high), PBEsol 6% (mostly too low) and RPBE 3%. Over both H and heavier atoms, 45 isotope shifts were 4.6% off. Most of the measured lines were read in abstracts, reviews and tables, and no mode in a gap of the host's bands was among them.", "known_error": "In four defects in silicon, a 2×2×2 k-mesh changed the local modes in this cell by at most 1.3%. But it changed the two of H beside Pt by 6% and 25%, and H beside Ag didn't converge on it, so a defect with a deep level and a soft bond can be much further off. Harder PAW files at 950 eV changed 115 defects' modes by 0.5% on average and 7% at most. Moving every atom changed three defects' by at most 0.2%. A mode near a band's edge can count as local in one cell and not in another, and one can be missed if it's weakly localised, above all in a gap, or if it lies mostly on a displaced neighbour. Under 1,000 cm⁻¹ HSE06's values, which come from its forces, are now and then rough. ", "definitions": "A local mode here lies outside the perfect crystal's phonon bands (over 1% above their top, or in a gap and 2.5% clear of them), and has at least 30% of its kinetic energy on the light atoms and their neighbours. The defect's other atoms may have modes of their own, which are given apart, and only where they were calculated and lie over 2% above the bands. The point group is that of the atoms within about 3 Å of the defect, to 0.05 Å. Modes that it makes degenerate are given as one, at their mean, since the cell's shape and its k-points can split them, and can lower the point group too. Wavenumbers are harmonic unless they're called anharmonic, and are for each element's commonest isotope. Whether a mode shows in infrared absorption or Raman scattering isn't calculated. A light atom's force constants and own wavenumbers are with every other atom held, along its three principal axes, and aren't lines of a spectrum. Its quartiles are those of the wavenumbers among which its kinetic energy along that axis is shared once all atoms move. Inside the host's bands these are rough, since they rest mostly on the perfect crystal's force constants, and are no sharp lines. A small v is a vacancy.", "structure_in_r²SCAN": {"shape": "One H lies between the sites, with 1 Si at 1.56 Å. One Sb lies on a 4-fold site of Si, with 4 Si at 2.57 to 2.87 Å. Those two atoms are 4.42 Å apart.", "point_group": "C3v", "atoms_Å": {"H#1": "0.000 0.000 0.000", "Si#2": "0.896 0.900 -0.900", "Sb#3": "2.550 2.555 -2.556"}, "largest_force_left_eV/Å": 0.009}, "electrons_in_r²SCAN": {"net_spin_μB": 0, "least_gap_within_one_spin_at_the_k_point_eV": 1.12, "energies_of_other_net_spins_above_it_unrelaxed_with_64_sites_and_one_k_point_eV": {"2 μB": 1.33}}, "top_of_the_host's_phonon_bands_in_r²SCAN": "519 cm⁻¹, from the force constants of a perfect cell of 216 sites.", "local_modes": [{"r²SCAN_wavenumber_cm⁻¹": 1733, "degeneracy": 1, "lies": "234% above the host's phonon bands", "motion": "It mainly stretches Si#2–H#1.", "shares_of_its_kinetic_energy": {"H#1": 0.98, "Si#2": 0.02}, "moves_for_a_longest_of_1": {"H#1": "-0.58 -0.58 0.58"}, "changes_of_bonds_with_those_moves": {"H#1–Si#2": 1.03}, "direction_of_H#1's_move": "0° from a ⟨111⟩ direction", "isotopes_in_r²SCAN": [{"change": "D in place of H at H#1", "wavenumber_cm⁻¹": 1241, "shift_cm⁻¹": -492.5, "ratio_of_H's_to_D's": 1.397}, {"change": "³⁰Si in place of ²⁸Si at Si#2", "wavenumber_cm⁻¹": 1732, "shift_cm⁻¹": -1.3}], "anharmonic_in_r²SCAN": {"fundamental_cm⁻¹": 1634, "change_from_the_harmonic_%": -5.7, "first_overtone_cm⁻¹": 3171, "fundamental_with_D_cm⁻¹": 1190, "ratio_of_H's_to_D's": 1.374, "change_in_Si#2–H#1_in_Å_and_energy_in_eV": ["-0.360 1.369", "-0.180 0.242", "0.000 0.000", "0.180 0.129", "0.360 0.388", "0.540 0.673", "0.719 0.938"], "notes": ["Of the terms that are left out, the neighbours' giving way to its mean pull would by itself lower it by roughly 2%."]}, "by_method_with_64_sites_and_one_k_point_cm⁻¹": {"r²SCAN": 1701, "HSE06": 1703, "PBEsol": 1546, "RPBE": 1603}, "methods'_range_as_%_of_their_mean": 9.6}, {"r²SCAN_wavenumber_cm⁻¹": 805, "degeneracy": 2, "split_in_this_cell_into_cm⁻¹": [806, 804], "lies": "55% above the host's phonon bands", "motion": "H#1 moves across its bond to Si#2: a bend, or wag.", "shares_of_its_kinetic_energy": {"H#1": 0.98}, "isotopes_in_r²SCAN": [{"change": "D in place of H at H#1", "wavenumber_cm⁻¹": 577, "shift_cm⁻¹": -227.8, "ratio_of_H's_to_D's": 1.395}], "by_method_with_64_sites_and_one_k_point_cm⁻¹": {"r²SCAN": 814, "HSE06": 840, "PBEsol": 777, "RPBE": 780}, "methods'_range_as_%_of_their_mean": 7.8}], "light_atoms_in_r²SCAN": [{"atom": "H#1", "neighbours_Å": {"Si#2": 1.556}, "principal_axes": [{"axis": "-0.58 -0.58 0.58", "force_constant_eV/Å²": 10.9, "own_wavenumber_cm⁻¹": 1713, "quartiles_cm⁻¹": [1730, 1730, 1730]}, {"axis": "-0.81 0.47 -0.34", "force_constant_eV/Å²": 2.37, "own_wavenumber_cm⁻¹": 799, "quartiles_cm⁻¹": [810, 810, 810]}, {"axis": "0.08 0.67 0.74", "force_constant_eV/Å²": 2.36, "own_wavenumber_cm⁻¹": 797, "quartiles_cm⁻¹": [800, 800, 800]}], "harmonic_zero_point_energy_saved_by_D_meV": 59}], "bonds_by_method_with_64_sites_and_one_k_point_Å": {"H#1–Si#2": {"r²SCAN": 1.557, "HSE06": 1.564, "PBEsol": 1.598, "RPBE": 1.58}}, "host_crystal": {"primitive_cell_Å": ["0.0000 2.7221 -2.7221", "-2.7221 -2.7221 0.0000", "0.0000 2.7221 2.7221"], "supercell_matrices": {"216 sites": [[-3, -6, -3], [-3, 0, 3], [-3, 0, -3]], "64 sites": [[-2, -4, -2], [-2, 0, 2], [-2, 0, -2]]}}, "run_times": ["r²SCAN relaxation, force constants and local modes, in VASP, in the main cell (217 atoms): 3,645 s on 32 vCPUs (AMD EPYC).", "r²SCAN relaxation and displacements, in VASP, in the small cell (65 atoms): 338 s on 16 vCPUs (AMD EPYC).", "HSE06 relaxation and displacements, in VASP, in the small cell (65 atoms): 727 s on 16 vCPUs (AMD EPYC).", "PBEsol relaxation and displacements, in VASP, in the small cell (65 atoms): 108 s on 16 vCPUs (AMD EPYC).", "RPBE relaxation and displacements, in VASP, in the small cell (65 atoms): 92 s on 16 vCPUs (Intel Xeon).", "r²SCAN single point at another spin, in VASP, in the small cell (65 atoms): 74 s on 16 vCPUs (AMD EPYC)."]}